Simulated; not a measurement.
{"formula": "Sm2SeO6", "space_group": "P2_1/c", "property": "band gap", "method": {"name": "HSE06, without phonons or spin–orbit coupling", "program": "our DFT code", "known_error": "In our tests on crystals other than halides to which it gave 4 to 6 eV, HSE06 missed 14 measured band gaps by 0.4 eV on average, nearly always too narrow, and 28 edges of absorption by as much, either way."}, "notes": ["HSE06's band edges were sought on its k-mesh, at points where the ground state's bands lie at or near their edges, and where its own levels pointed to a narrower gap. So a place that symmetry doesn't fix is usually taken from those bands, and is only rough.", "Real 4f levels can lie within the gap, and absorb light below it.", "Coordinates of k are in the reciprocal axes of the conventional cell.", "The remaining notes are on the crystal's structure and ground state.", "Sm is calculated as trivalent, with its 4f electrons held in the core, so their moment and levels are left out. Its PAW file is pslibrary's, regenerated with an added f projector that was set by agreement with VASP.", "Sm's empty 4f level may really lie below the conduction band, and narrow the gap."], "structure": {"cell": {"a": 5.26, "b": 5.913, "c": 8.813, "beta": 122.85}, "sites": [["Sm", "4e", 0.2788, 0.0844, 0.7469], ["Se", "2a", 0, 0, 0], ["O", "4e", 0.1249, 0.0381, 0.2307], ["O", "4e", 0.2076, 0.7338, 0.057], ["O", "4e", 0.3268, 0.1542, 0.0414]], "relaxed_in": "r²SCAN", "starting_structure": "a guess, made by putting other elements into another crystal's structure, and relaxing or resizing it with learned potentials"}, "values": {"band_gap_eV": 4.85, "gap_type": "indirect", "valence_top_at": "near k = (0.28, 0.47, −0.1)", "conduction_bottom_at": "Γ", "least_direct_gap_eV": 5.03, "least_direct_gap_at": "Γ"}, "ground_state": {"method": "r²SCAN", "program": "our DFT code", "energy_above_hull_meV_per_atom": 0, "band_gap_eV": 3.58, "magnetic_order_without_4f_moments": "none"}, "run_times": {"this_property": ["Our DFT code, HSE06 single point with band energies (18 atoms, 30 k-points, bands at 7 k-points): 2.5 min on 16 vCPUs (Intel Xeon)."]}}